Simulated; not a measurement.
{"series": "The 180° wall on (10-10), the zigzag inversion boundary IDB*, in bulk CdSe that is strained across its polar axis", "what_changes": "the biaxial strain", "about": "These values are gathered from the members' own records, and the series may have further members that aren't given here. A pair of members is compared in the methods that have both. The methods disagree on it if two put it in opposite orders, each by more than any stated margin, and it's otherwise too close to tell if one is within that margin. Signs are counted likewise. A percentage is null where the mean size is within the margin. Agreement between methods doesn't show that they're right.", "quantities": [{"quantity": "the wall's energy, in mJ/m²", "methods_and_checks": ["Plane-wave PAW DFT at 0 K in the DFT code. r²SCAN+rVV10, r²SCAN and PBEsol each have their own structures, and the LDA and HSE06 are single points on the first's, scaled to their own lattices. No directly measured wall energy was found to check these against."], "members": [{"member": "−3%", "note": "In r²SCAN+rVV10: Even in the middles of the domains, atoms lie up to 0.06 Å from the perfect crystal's places, so the two walls may feel each other. The functionals' separate relaxations may have ended in unlike forms of the wall, so part of their spread may come from the search.", "r²SCAN+rVV10": 132.8, "r²SCAN": 117.1, "PBEsol": 114.4, "LDA": 138.5, "HSE06": 116.9}, {"member": "0%", "r²SCAN+rVV10": 106.6, "r²SCAN": 93.4, "PBEsol": 92.3, "LDA": 110.7, "HSE06": 88.6}, {"member": "+3%", "r²SCAN+rVV10": 80.0, "r²SCAN": 70.2, "PBEsol": 69.7, "LDA": 83.8, "HSE06": 66.6}], "agreement": {"margin": 2.0, "all methods": {"on_each_member's_sign": {"agree": 3, "disagree": 0}, "on_each_pair's_order": {"agree": 3, "disagree": 0}}, "r²SCAN against r²SCAN+rVV10": {"on_each_member's_sign": {"agree": 3, "disagree": 0}, "on_each_pair's_order": {"agree": 3, "disagree": 0}, "mean_difference": -12.9, "mean_absolute_difference_as_percent_of_the_mean_size": 12.1, "mean_absolute_difference_in_changes_between_members_as_percent_of_their_mean_size": 11.2}, "PBEsol against r²SCAN+rVV10": {"on_each_member's_sign": {"agree": 3, "disagree": 0}, "on_each_pair's_order": {"agree": 3, "disagree": 0}, "mean_difference": -14.3, "mean_absolute_difference_as_percent_of_the_mean_size": 13.5, "mean_absolute_difference_in_changes_between_members_as_percent_of_their_mean_size": 15.3}, "LDA against r²SCAN+rVV10": {"on_each_member's_sign": {"agree": 3, "disagree": 0}, "on_each_pair's_order": {"agree": 3, "disagree": 0}, "mean_difference": 4.53, "mean_absolute_difference_as_percent_of_the_mean_size": 4.3, "mean_absolute_difference_in_changes_between_members_as_percent_of_their_mean_size": 3.6}, "HSE06 against r²SCAN+rVV10": {"on_each_member's_sign": {"agree": 3, "disagree": 0}, "on_each_pair's_order": {"agree": 3, "disagree": 0}, "mean_difference": -15.8, "mean_absolute_difference_as_percent_of_the_mean_size": 14.8, "mean_absolute_difference_in_changes_between_members_as_percent_of_their_mean_size": 8.7}}}, {"quantity": "the barrier to one step of the whole wall, in mJ/m²", "methods_and_checks": ["Plane-wave PAW DFT at 0 K in the DFT code. r²SCAN+rVV10, r²SCAN and PBEsol each have their own structures, and the LDA and HSE06 are single points on the first's, scaled to their own lattices. These barriers are for a periodic cell, and none has been checked against a measurement. In AlN eight defects' effects on one changed by 100% of their mean size, on average, in a cell of twice the area."], "members": [{"member": "−3%", "note": "In r²SCAN+rVV10: Even in the middles of the domains, atoms lie up to 0.06 Å from the perfect crystal's places, so the two walls may feel each other. The functionals' separate relaxations may have ended in unlike forms of the wall, so part of their spread may come from the search.", "r²SCAN+rVV10": 236.3, "r²SCAN": 224.0, "PBEsol": 239.1, "LDA": 261.7, "HSE06": 212.9}, {"member": "0%", "r²SCAN+rVV10": 176.0, "r²SCAN": 170.3, "PBEsol": 183.6, "LDA": 200.3, "HSE06": 169.1}, {"member": "+3%", "r²SCAN+rVV10": 128.1, "r²SCAN": 128.7, "PBEsol": 138.0, "LDA": 148.4, "HSE06": 131.6}], "agreement": {"margin": 2.0, "all methods": {"on_each_member's_sign": {"agree": 3, "disagree": 0}, "on_each_pair's_order": {"agree": 3, "disagree": 0}}, "r²SCAN against r²SCAN+rVV10": {"on_each_member's_sign": {"agree": 3, "disagree": 0}, "on_each_pair's_order": {"agree": 3, "disagree": 0}, "mean_difference": -5.8, "mean_absolute_difference_as_percent_of_the_mean_size": 3.4, "mean_absolute_difference_in_changes_between_members_as_percent_of_their_mean_size": 11.9}, "PBEsol against r²SCAN+rVV10": {"on_each_member's_sign": {"agree": 3, "disagree": 0}, "on_each_pair's_order": {"agree": 3, "disagree": 0}, "mean_difference": 6.77, "mean_absolute_difference_as_percent_of_the_mean_size": 3.8, "mean_absolute_difference_in_changes_between_members_as_percent_of_their_mean_size": 6.6}, "LDA against r²SCAN+rVV10": {"on_each_member's_sign": {"agree": 3, "disagree": 0}, "on_each_pair's_order": {"agree": 3, "disagree": 0}, "mean_difference": 23.3, "mean_absolute_difference_as_percent_of_the_mean_size": 13.0, "mean_absolute_difference_in_changes_between_members_as_percent_of_their_mean_size": 4.7}, "HSE06 against r²SCAN+rVV10": {"on_each_member's_sign": {"agree": 3, "disagree": 0}, "on_each_pair's_order": {"agree": 3, "disagree": 0}, "mean_difference": -8.93, "mean_absolute_difference_as_percent_of_the_mean_size": 6.3, "mean_absolute_difference_in_changes_between_members_as_percent_of_their_mean_size": 24.9}}}]}